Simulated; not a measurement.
{"formula": "GeTa3S6", "space_group": "P6_3/mcm", "property": "Bader charges", "method": {"name": "r²SCAN, with Bader's analysis of the density", "program": "our DFT code", "known_error": "In our tests on over 100 crystals, our DFT code's and VASP's mean charges of an element differed by 0.01 e in the median, and by about 0.3 e at most, in perchlorates, where our DFT code's match a calculation with all the electrons."}, "notes": ["A Bader charge is not an oxidation state: in a salt it's usually smaller, and in an alloy it also counts how the atoms share the space.", "Our own script averages the atoms' charges, and gives any maximum of the density on a bond between two like atoms of a non-metal or metalloid to those atoms.", "Electrons between the atoms, as in an electride, count as an atom's unless the density has a maximum there.", "The values leave out spin–orbit coupling."], "structure": {"cell": {"a": 5.776, "c": 13.642}, "sites": [["Ge", "2b", 0, 0, 0], ["Ta", "2a", 0, 0, 0.25], ["Ta", "4c", "1/3", "2/3", 0.25], ["S", "12k", 0.3345, 0, 0.1358]], "relaxed_in": "r²SCAN", "starting_structure": "a guess, made by putting other elements into another crystal's structure, and relaxing or resizing it with learned potentials"}, "values": {"mean_charges_e": {"Ge": 0.97, "Ta": 1.7, "S": -1.01}, "mean_basin_volumes_Å3": {"Ge": 17.5, "Ta": 13.1, "S": 23.4}}, "ground_state": {"method": "r²SCAN", "program": "our DFT code", "energy_above_hull_meV_per_atom": 0, "magnetic_order": "none"}, "run_times": {"this_property": ["Our DFT code, r²SCAN single point with Bader charges (20 atoms, 324 k-points): 18 s on 16 vCPUs (AMD EPYC)."]}}